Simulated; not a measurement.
{"series": "Adsorption of Cl on fluorinated crystalline oxides", "what_changes": "the oxide", "about": "These values are gathered from the members' own records, and the series may have further members that aren't given here. A pair of members is compared in the methods that have both. The methods disagree on it if two put it in opposite orders, each by more than any stated margin, and it's otherwise too close to tell if one is within that margin. Signs are counted likewise. A percentage is null where the mean size is within the margin. Agreement between methods doesn't show that they're right.", "quantities": [{"quantity": "adsorption energy, in eV", "methods_and_checks": ["Plane-wave PAW DFT, with one adsorbate in a periodic slab's cell. A learned potential proposed the poses, r²SCAN+rVV10 relaxed the best, and the other functionals took its lowest structure, which they relaxed again on metals and left as it was elsewhere, so another form may be lower in them. Each value is for the lowest structure found in which the adsorbate stays whole, counted from the clean slab and the free adsorbate, and is negative for binding. A member that reacted in every start, or in effect in its lowest structure, is missing. Reactions weren't searched for and no barrier was calculated, so a member with no remark on a lower product may be only metastable too. Members can also differ in their cell, as each one's coverage shows, and unlike surfaces in their slab's thickness and in how fully they're ended."], "members": [{"member": "fluorinated MgO(111), with 13.1 bridging F per nm²", "note": "1.1 per nm²; no bond to the surface; its class is unchecked against measurements", "r²SCAN+rVV10": -0.16, "rev-vdW-DF2": -0.16, "RPBE-D3": -0.16, "HSE06-D3": -0.17, "ωB97M-V": -0.06}, {"member": "fluorinated α-Al₂O₃(0001), with 15.3 bridging F per nm²", "note": "0.7 per nm²; no bond to the surface; its class is unchecked against measurements", "r²SCAN+rVV10": -0.14, "rev-vdW-DF2": -0.13, "RPBE-D3": -0.12, "HSE06-D3": -0.15, "ωB97M-V": -0.08}, {"member": "α-cristobalite SiO₂(101) with 4.9 F per nm²", "note": "0.6 per nm²; no bond to the surface; its class is unchecked against measurements", "r²SCAN+rVV10": -0.23, "rev-vdW-DF2": -0.21, "RPBE-D3": -0.17, "HSE06-D3": -0.17, "ωB97M-V": -0.12}, {"member": "fluorinated anatase TiO₂(101), with 5.2 terminal F and 5.2 bridging F per nm²", "note": "0.9 per nm²; no bond to the surface; its class is unchecked against measurements", "r²SCAN+rVV10": -0.18, "rev-vdW-DF2": -0.15, "RPBE-D3": -0.14, "HSE06-D3": -0.19, "ωB97M-V": -0.1}, {"member": "fluorinated wurtzite ZnO(10-10), with 11.9 F per nm²", "note": "0.7 per nm²; Cl bonded to the surface's Zn at 2.24 Å, with 2 Zn–F bonds of the slab opened; counted from a metastable form of the clean slab; its class is unchecked against measurements; its own record has a doubt", "r²SCAN+rVV10": -1.52, "rev-vdW-DF2": -1.31, "RPBE-D3": -0.99, "HSE06-D3": -0.46}, {"member": "fluorinated β-Ga₂O₃(010), with 2.9 terminal F and 8.7 bridging F per nm²", "note": "0.7 per nm²; Cl bonded to the surface's Ga at 2.40 Å; counted from a metastable form of the clean slab; its class is unchecked against measurements", "r²SCAN+rVV10": -0.97, "rev-vdW-DF2": -0.93, "RPBE-D3": -0.69, "HSE06-D3": -0.77, "ωB97M-V": -0.64}, {"member": "fluorinated rutile GeO₂(110), with 5.6 terminal F and 5.6 bridging F per nm²", "note": "0.9 per nm²; no bond to the surface; its class is unchecked against measurements", "r²SCAN+rVV10": -0.2, "rev-vdW-DF2": -0.18, "RPBE-D3": -0.15, "HSE06-D3": -0.18, "ωB97M-V": -0.12}, {"member": "fluorinated bixbyite Y₂O₃(111), with 3.1 bridging F per nm²", "note": "0.5 per nm²; Cl bonded to the surface's Y at 2.92 Å; this state may have a partly filled band, so its energy may depend more than usual on the coverage; its class is unchecked against measurements; its own record has a doubt", "r²SCAN+rVV10": -2.2, "rev-vdW-DF2": -2.28, "RPBE-D3": -2.1, "HSE06-D3": -1.52}, {"member": "fluorinated monoclinic ZrO₂(-111), with 18.0 F per nm²", "note": "0.8 per nm²; Cl bonded to the surface's Zr at 2.90 Å; counted from a metastable form of the clean slab; its class is unchecked against measurements", "r²SCAN+rVV10": -0.44, "rev-vdW-DF2": -0.39, "RPBE-D3": -0.12, "HSE06-D3": -0.35, "ωB97M-V": -0.28}, {"member": "fluorinated bixbyite In₂O₃(111), with 3.4 bridging F per nm²", "note": "0.6 per nm²; Cl bonded to the surface's In at 2.79 Å; its class is unchecked against measurements; its own record has a doubt", "r²SCAN+rVV10": -1.43, "rev-vdW-DF2": -1.38, "RPBE-D3": -1.17, "HSE06-D3": -1.0}, {"member": "fluorinated rutile SnO₂(110), with 4.7 terminal F and 4.7 bridging F per nm²", "note": "0.8 per nm²; no bond to the surface; its class is unchecked against measurements", "r²SCAN+rVV10": -0.26, "rev-vdW-DF2": -0.23, "RPBE-D3": -0.17, "HSE06-D3": -0.21, "ωB97M-V": -0.15}, {"member": "fluorinated hexagonal La₂O₃(0001), with 15.0 F per nm²", "note": "0.8 per nm²; Cl bonded to the surface's La at 2.91 Å; counted from a metastable form of the clean slab; its class is unchecked against measurements", "r²SCAN+rVV10": -1.49, "rev-vdW-DF2": -1.36, "RPBE-D3": -1.21, "HSE06-D3": -1.23, "ωB97M-V": -1.23}, {"member": "fluorinated monoclinic HfO₂(-111), with 18.3 F per nm²", "note": "0.8 per nm²; Cl bonded to the surface's Hf at 2.87 Å, with 1 Hf–F bond of the slab opened; counted from a metastable form of the clean slab; its class is unchecked against measurements", "r²SCAN+rVV10": -0.45, "rev-vdW-DF2": -0.4, "RPBE-D3": -0.16, "HSE06-D3": -0.38, "ωB97M-V": -0.26}], "agreement": {"margin": 0.05, "all methods": {"on_each_member's_sign": {"agree": 13, "disagree": 0}, "on_each_pair's_order": {"agree": 46, "disagree": 2, "too_close_to_tell": 30}}, "rev-vdW-DF2 against r²SCAN+rVV10": {"on_each_member's_sign": {"agree": 13, "disagree": 0}, "on_each_pair's_order": {"agree": 63, "disagree": 1, "too_close_to_tell": 14}, "mean_difference": 0.0431, "mean_absolute_difference_as_percent_of_the_mean_size": 7.4, "mean_absolute_difference_in_changes_between_members_as_percent_of_their_mean_size": 9.1}, "RPBE-D3 against r²SCAN+rVV10": {"on_each_member's_sign": {"agree": 13, "disagree": 0}, "on_each_pair's_order": {"agree": 47, "disagree": 1, "too_close_to_tell": 30}, "mean_difference": 0.178, "mean_absolute_difference_as_percent_of_the_mean_size": 24.0, "mean_absolute_difference_in_changes_between_members_as_percent_of_their_mean_size": 23.5}, "HSE06-D3 against r²SCAN+rVV10": {"on_each_member's_sign": {"agree": 13, "disagree": 0}, "on_each_pair's_order": {"agree": 60, "disagree": 2, "too_close_to_tell": 16}, "mean_difference": 0.222, "mean_absolute_difference_as_percent_of_the_mean_size": 30.5, "mean_absolute_difference_in_changes_between_members_as_percent_of_their_mean_size": 42.6}, "ωB97M-V against r²SCAN+rVV10": {"on_each_member's_sign": {"agree": 10, "disagree": 0}, "on_each_pair's_order": {"agree": 32, "disagree": 0, "too_close_to_tell": 13}, "mean_difference": 0.148, "mean_absolute_difference_as_percent_of_the_mean_size": 32.7, "mean_absolute_difference_in_changes_between_members_as_percent_of_their_mean_size": 22.2}}}]}